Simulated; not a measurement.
{"material": "amorphous Si₆₅Ta₂₆Al₉ oxynitride with 11% N", "family": "silicate, aluminate and oxynitride glasses", "design": {"Al": 9, "Mg": 0, "Sr": 0, "La": 0, "Y": 0, "Sc": 0, "Ta": 26, "Ti": 0, "nitrogen": 11}, "nominal_atomic_percent": {"Si": 21.84, "Ta": 8.74, "Al": 3.02, "O": 59.1, "N": 7.3}, "method": "One small cell of this glass, which a learned potential quenched from the melt. r²SCAN in the DFT code relaxed the atoms without spin, in a cell whose volume the potential had set, and HSE06 was run on the result. A gap lies between a cell's highest filled and lowest empty levels at Γ, so tail and defect states count. The formation energy is from the elements' crystals and O₂ and N₂ molecules, with no correction. The quench is many orders of magnitude faster than any real melt's, and the glass has no hydrogen or pores, so a deposited film may be denser or lighter. This composition may crystallise, unmix or lose nitrogen when it is really melted.", "check_against_measurements": "None of these values has been checked against measurements.", "atoms_in_the_cell": {"Al": 1, "N": 6, "O": 46, "Si": 18, "Ta": 7}, "shows_crystalline_order": false, "formation_energy_ev_per_atom": -2.69, "r2scan_gap_ev": 3.417, "hse06_gap_ev": 4.37, "relaxation": {"converged": true, "steps": 9, "energy_change_ev": -0.285, "largest_force_left_ev_per_angstrom": 0.035}, "structure_from_the_learned_potential": {"cubic_cell_side_angstrom": 10.592, "positions_angstrom": {"Al": [[9.032, 4.975, 3.903]], "N": [[6.918, 4.003, 0.963], [1.057, 4.881, 8.108], [8.873, 9.449, 1.52], [1.285, 2.248, 6.31], [8.459, 6.686, 4.409], [0.638, 5.723, 10.497]], "O": [[3.211, 5.614, 4.184], [1.605, 0.839, 3.895], [2.525, 3.154, 3.903], [5.824, 2.411, 2.783], [0.135, 7.352, 1.982], [0.217, 10.37, 7.276], [7.133, 2.282, 9.171], [3.282, 5.65, 9.556], [10.196, 2.516, 0.093], [6.233, 10.261, 2.074], [5.636, 5.653, 7.285], [4.81, 8.424, 8.725], [1.286, 1.259, 9.068], [3.56, 10.47, 2.496], [5.0, 8.297, 3.199], [8.739, 4.757, 9.915], [9.984, 8.941, 4.009], [1.788, 1.367, 1.18], [6.925, 8.994, 10.238], [0.082, 7.728, 8.237], [5.306, 0.277, 9.5], [4.96, 2.143, 7.808], [2.097, 3.418, 10.25], [4.955, 2.548, 0.067], [5.765, 6.019, 4.59], [7.03, 6.859, 1.89], [7.862, 3.672, 4.009], [1.004, 9.7, 2.079], [9.549, 5.076, 2.147], [1.645, 5.071, 2.235], [7.949, 1.019, 3.481], [9.202, 9.587, 9.187], [4.169, 4.226, 2.034], [9.219, 5.148, 7.428], [8.809, 7.235, 10.269], [4.311, 3.74, 5.929], [3.409, 6.716, 6.915], [3.68, 1.314, 5.531], [10.364, 4.479, 4.982], [9.858, 2.378, 7.733], [6.25, 2.012, 5.359], [9.027, 8.637, 6.522], [4.514, 8.964, 0.636], [5.997, 6.19, 9.883], [7.371, 8.938, 4.511], [7.926, 1.308, 0.934]], "Si": [[2.0, 0.317, 2.408], [8.829, 8.258, 4.951], [2.257, 1.909, 4.937], [1.853, 4.874, 9.639], [5.547, 1.844, 9.292], [4.803, 9.511, 2.15], [5.394, 9.341, 9.929], [1.179, 2.102, 10.467], [0.331, 5.783, 1.597], [5.411, 3.296, 1.478], [4.861, 2.226, 6.183], [10.284, 8.841, 2.406], [2.892, 4.476, 3.058], [8.501, 8.866, 10.482], [7.012, 2.324, 3.928], [7.775, 0.167, 2.088], [0.56, 1.339, 7.589], [9.928, 9.113, 7.786]], "Ta": [[6.668, 7.355, 3.673], [8.295, 2.867, 10.527], [7.412, 5.791, 0.382], [4.582, 6.56, 8.528], [4.345, 5.568, 5.725], [0.017, 3.912, 6.743], [10.095, 6.028, 8.88]]}}, "structure_relaxed_by_dft": {"cubic_cell_side_angstrom": 10.592, "positions_angstrom": {"Al": [[9.021, 4.995, 3.909]], "N": [[6.934, 3.917, 0.927], [1.0, 4.881, 8.147], [8.882, 9.438, 1.526], [1.245, 2.247, 6.303], [8.451, 6.728, 4.38], [0.603, 5.666, 10.528]], "O": [[3.446, 5.606, 4.117], [1.619, 0.864, 3.888], [2.505, 3.214, 3.934], [5.814, 2.378, 2.754], [0.127, 7.359, 1.993], [0.196, 10.349, 7.262], [7.157, 2.296, 9.089], [3.235, 5.625, 9.666], [10.204, 2.551, 0.06], [6.233, 10.328, 1.983], [5.515, 5.443, 7.506], [4.933, 8.351, 8.663], [1.258, 1.228, 9.061], [3.57, 10.535, 2.446], [5.039, 8.36, 3.089], [8.685, 4.746, 9.901], [10.047, 8.963, 4.021], [1.743, 1.382, 1.181], [6.941, 8.941, 10.285], [0.002, 7.688, 8.212], [5.43, 0.239, 9.351], [4.96, 2.163, 7.751], [2.12, 3.37, 10.225], [4.968, 2.462, 0.01], [5.747, 6.623, 5.172], [6.936, 6.638, 2.053], [7.81, 3.704, 3.993], [1.031, 9.703, 2.066], [9.55, 5.084, 2.169], [1.657, 5.128, 2.295], [7.992, 1.056, 3.405], [9.182, 9.56, 9.182], [4.142, 4.141, 1.951], [9.184, 5.129, 7.424], [8.805, 7.195, 10.334], [4.467, 3.771, 5.806], [3.342, 6.611, 7.06], [3.688, 1.375, 5.504], [10.337, 4.494, 5.017], [9.834, 2.353, 7.749], [6.295, 1.941, 5.325], [8.989, 8.666, 6.494], [4.489, 9.054, 0.54], [5.953, 6.198, 10.049], [7.442, 9.03, 4.406], [7.957, 1.273, 0.841]], "Si": [[2.0, 0.343, 2.403], [8.863, 8.29, 4.916], [2.249, 1.942, 4.936], [1.81, 4.843, 9.671], [5.584, 1.824, 9.208], [4.802, 9.572, 2.058], [5.442, 9.32, 9.855], [1.162, 2.086, 10.444], [0.33, 5.79, 1.617], [5.401, 3.22, 1.425], [4.909, 2.245, 6.122], [10.308, 8.85, 2.418], [2.937, 4.488, 3.038], [8.522, 8.834, 10.493], [7.018, 2.315, 3.888], [7.784, 0.177, 2.042], [0.54, 1.318, 7.582], [9.9, 9.096, 7.773]], "Ta": [[6.644, 7.447, 3.767], [8.309, 2.84, 10.459], [7.396, 5.761, 0.477], [4.55, 6.487, 8.647], [4.33, 5.625, 5.811], [10.563, 3.898, 6.761], [10.022, 5.994, 8.898]]}}, "run_times": ["a learned potential's quench at 7 K/ps in LAMMPS, 4 melts to a run, 4 runs (399 atoms): 3,049 to 4,676 s each on 4 vCPUs (Intel Xeon).", "a learned potential's quench of 6 small cells in LAMMPS (80 atoms): 223 s on 4 vCPUs (Intel Xeon).", "r²SCAN relaxation, 6 runs (78 to 83 atoms): 26 to 113 s each on 16 vCPUs (AMD EPYC, Intel Xeon).", "r²SCAN single point, 6 runs (78 to 83 atoms): 5 to 20 s each on 16 vCPUs (AMD EPYC, Intel Xeon).", "HSE06 single point, 6 runs (78 to 83 atoms): 13 to 28 s each on 16 vCPUs (AMD EPYC)."]}